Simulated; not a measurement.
{"material": "amorphous Si₆₅Al₃₀Sr₅ oxide", "family": "silicate, aluminate and oxynitride glasses", "design": {"Al": 30, "Mg": 0, "Sr": 5, "La": 0, "Y": 0, "Sc": 0, "Ta": 0, "Ti": 0, "nitrogen": 0}, "nominal_atomic_percent": {"Si": 23.21, "Al": 10.71, "Sr": 1.79, "O": 64.29}, "method": "One small cell of this glass, which a learned potential quenched from the melt. r²SCAN in the DFT code relaxed the atoms without spin, in a cell whose volume the potential had set, and HSE06 was run on the result. A gap lies between a cell's highest filled and lowest empty levels at Γ, so tail and defect states count. The formation energy is from the elements' crystals and O₂ and N₂ molecules, with no correction. The quench is many orders of magnitude faster than any real melt's, and the glass has no hydrogen or pores, so a deposited film may be denser or lighter. This composition may crystallise or unmix when it is really melted.", "check_against_measurements": "None of these values has been checked against measurements.", "atoms_in_the_cell": {"Al": 8, "O": 50, "Si": 18, "Sr": 2}, "shows_crystalline_order": false, "formation_energy_ev_per_atom": -2.997, "r2scan_gap_ev": 4.879, "hse06_gap_ev": 5.948, "relaxation": {"converged": true, "steps": 6, "energy_change_ev": -0.082, "largest_force_left_ev_per_angstrom": 0.058}, "structure_from_the_learned_potential": {"cubic_cell_side_angstrom": 10.417, "positions_angstrom": {"Al": [[8.527, 2.835, 0.306], [3.47, 2.815, 1.905], [6.267, 0.786, 5.383], [7.844, 3.543, 5.528], [4.702, 8.985, 9.712], [8.528, 1.467, 3.437], [10.322, 3.218, 8.253], [7.798, 8.694, 2.759]], "O": [[8.438, 10.316, 2.718], [7.567, 7.79, 4.199], [0.878, 4.697, 8.492], [6.01, 4.418, 3.011], [2.36, 2.438, 0.663], [4.441, 5.32, 4.795], [4.757, 6.13, 7.286], [1.659, 9.924, 7.664], [1.212, 8.072, 1.772], [1.42, 10.399, 0.613], [9.387, 6.459, 8.301], [10.044, 1.704, 4.256], [7.383, 2.012, 4.73], [5.328, 8.018, 5.695], [5.037, 0.325, 4.259], [7.238, 9.852, 5.808], [1.163, 2.046, 6.489], [10.392, 6.022, 2.956], [9.389, 3.148, 6.506], [8.558, 4.46, 4.229], [7.167, 4.2, 0.564], [5.318, 2.444, 1.286], [2.766, 9.832, 2.978], [4.376, 8.658, 8.099], [10.377, 8.345, 6.739], [4.171, 3.658, 6.872], [5.274, 2.698, 9.111], [5.536, 7.502, 10.333], [7.399, 1.462, 10.283], [8.914, 3.585, 9.204], [4.689, 6.741, 2.528], [7.895, 2.585, 2.192], [0.689, 4.092, 4.698], [10.029, 1.917, 0.862], [5.12, 0.195, 10.068], [3.517, 4.472, 2.337], [3.328, 1.416, 7.825], [0.12, 6.2, 0.275], [5.782, 1.557, 6.832], [2.678, 7.723, 6.439], [8.989, 7.895, 1.645], [2.695, 0.306, 5.415], [3.653, 8.702, 0.868], [6.233, 8.833, 1.991], [0.727, 1.815, 9.02], [3.218, 1.935, 3.34], [7.738, 7.45, 6.753], [6.596, 4.481, 6.353], [1.374, 7.392, 8.708], [9.875, 6.187, 5.605]], "Si": [[4.268, 7.656, 6.864], [9.964, 5.219, 4.304], [6.936, 8.31, 5.57], [5.009, 4.879, 6.243], [6.579, 3.481, 1.861], [0.165, 2.699, 5.375], [9.328, 7.117, 6.779], [10.368, 7.025, 1.68], [2.195, 0.812, 6.859], [0.407, 6.103, 9.086], [3.474, 0.508, 3.999], [4.602, 5.258, 3.186], [1.088, 1.622, 0.167], [1.473, 8.345, 7.368], [4.644, 2.305, 7.638], [5.111, 7.846, 1.462], [5.793, 1.619, 10.232], [2.232, 9.307, 1.567]], "Sr": [[9.094, 10.085, 0.362], [7.034, 5.43, 8.888]]}}, "structure_relaxed_by_dft": {"cubic_cell_side_angstrom": 10.417, "positions_angstrom": {"Al": [[8.519, 2.834, 0.298], [3.427, 2.837, 1.932], [6.264, 0.77, 5.399], [7.862, 3.539, 5.527], [4.664, 8.998, 9.708], [8.531, 1.458, 3.467], [10.331, 3.234, 8.255], [7.793, 8.681, 2.791]], "O": [[8.436, 10.302, 2.753], [7.559, 7.731, 4.199], [0.893, 4.699, 8.524], [5.995, 4.399, 3.006], [2.342, 2.458, 0.667], [4.469, 5.328, 4.791], [4.765, 6.132, 7.279], [1.654, 9.92, 7.636], [1.189, 8.086, 1.756], [1.419, 10.412, 0.609], [9.393, 6.45, 8.293], [10.052, 1.729, 4.261], [7.383, 2.005, 4.761], [5.326, 8.035, 5.692], [5.06, 0.313, 4.239], [7.264, 9.835, 5.768], [1.201, 2.058, 6.457], [10.377, 6.03, 2.955], [9.426, 3.174, 6.511], [8.589, 4.416, 4.208], [7.193, 4.187, 0.578], [5.296, 2.456, 1.284], [2.781, 9.836, 2.973], [4.374, 8.665, 8.087], [10.378, 8.326, 6.721], [4.191, 3.647, 6.845], [5.251, 2.701, 9.111], [5.553, 7.559, 10.34], [7.375, 1.472, 10.275], [8.906, 3.586, 9.192], [4.723, 6.739, 2.517], [7.884, 2.554, 2.199], [0.722, 4.108, 4.69], [10.015, 1.904, 0.852], [5.085, 0.21, 10.068], [3.485, 4.501, 2.349], [3.32, 1.413, 7.83], [0.098, 6.21, 0.271], [5.767, 1.516, 6.859], [2.682, 7.723, 6.432], [8.971, 7.894, 1.644], [2.74, 0.291, 5.421], [3.642, 8.702, 0.863], [6.225, 8.855, 2.027], [0.71, 1.822, 9.024], [3.21, 1.944, 3.362], [7.737, 7.458, 6.759], [6.619, 4.488, 6.361], [1.37, 7.404, 8.697], [9.842, 6.159, 5.607]], "Si": [[4.268, 7.657, 6.856], [9.977, 5.206, 4.301], [6.937, 8.295, 5.561], [5.028, 4.881, 6.242], [6.582, 3.458, 1.868], [0.19, 2.719, 5.367], [9.321, 7.105, 6.773], [10.352, 7.033, 1.681], [2.204, 0.814, 6.842], [0.416, 6.109, 9.088], [3.493, 0.506, 3.993], [4.606, 5.256, 3.176], [1.08, 1.632, 0.169], [1.468, 8.342, 7.343], [4.642, 2.302, 7.636], [5.121, 7.871, 1.467], [5.766, 1.631, 10.239], [2.219, 9.319, 1.57]], "Sr": [[9.037, 10.093, 0.392], [7.089, 5.374, 8.897]]}}, "run_times": ["a learned potential's quench at 7 K/ps in LAMMPS, 4 melts to a run, 4 runs (398 to 403 atoms): 4,195 to 5,636 s each on 4 vCPUs (AMD EPYC).", "a learned potential's quench of 6 small cells in LAMMPS (78 atoms): 457 s on 4 vCPUs (AMD EPYC).", "r²SCAN relaxation, 6 runs (78 to 81 atoms): 29 to 48 s each on 16 vCPUs (AMD EPYC, Intel Xeon).", "r²SCAN single point, 6 runs (78 to 81 atoms): 6 to 12 s each on 16 vCPUs (AMD EPYC).", "HSE06 single point, 6 runs (78 to 81 atoms): 12 to 30 s each on 16 vCPUs (AMD EPYC, Intel Xeon)."]}